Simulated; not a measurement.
{"material": "Fm-3m Cu(111) on P6₃/mmc BN(0001)", "family": "metals on semiconductors and insulators", "design": {"substrate": "BN", "film": "Cu", "fit": 1}, "method": "One abrupt interface between two stoichiometric slabs in vacuum, at 0 K, with the film strained to the substrate. Indices are on the axes of each space group's standard setting. Each crystal was relaxed beforehand in r²SCAN+rVV10 in VASP. The learned potential PET-MAD ranked its faces and endings, and with D3 chose the arrangement, and but for magnetic metals and some other magnets set the film's thinning and inner displacements and each slab's far face, which DFT holds as they are. r²SCAN+rVV10 in our DFT code (PAW, 480 eV, dipole correction) relaxed up to 6 Å on each side of the interface, and the same atoms of each slab alone, for up to three pairs of endings. The values are those of the pair with the highest work of separation less the cost of its two cuts, which is the potential's less what the bare slabs gain in DFT. Band edges are those of the unstrained bulk crystals in HSE06, plus any spin–orbit shift from r²SCAN in VASP, lined up by the atoms' potentials in each slab's middle, and followed to the interface along any field there.", "check_against_measurements": {"summary": "The barriers were compared with published measurements on 249 pairs, whatever face was measured and with a pair's two barriers related by its measured gap, and were 0.45 eV off for electrons and 0.53 for holes (root mean square), with the largest misses on wide gaps. Their differences between two substrates under one metal beat predicting none, though for electrons only narrowly without the gaps of over 5 eV, but those between two metals on one substrate didn't: they were 0.44 eV off against 0.38, though 70% of those measured at 0.2 eV or more had the right sign. The works were compared with those of 62 pairs, mostly from liquid drops on ceramics or glass and then raised by 28% (the median by which the solid metals' calculated surface energies exceed their liquids' measured surface tensions), and were 0.76 J/m² too high on average, most of all on nitrides, SiC and diamond, and their differences were worse than predicting none (1.04 against 0.54 J/m²). The dipole is unchecked. Where two metals' barriers were calculated to differ by 0.65 eV or more, the measured difference was typically a third of that, so a ranking of metals is the calculation's, and may not hold in real contacts. The 25 electron barriers that were calculated at 0.6 eV or less, with 1.5 eV or more for holes, were 0.5 eV too low on average. About a fifth of the library was added after this comparison: most of its magnets, ordered alloys and semimetals, every crystal of over 24 atoms, and those with Pr, Nd or a noble gas. Eleven electron barriers with those metals, seven of them Cr's, were then 0.77 eV off, or 0.43 without Cr on BN, which was 2.2 eV too low. Three more were stopped unfinished.", "properties": {"electron barrier": {"bar": "missed, with an error in a change of substrate of 0.63 eV, against a bar of 0.40 and 1.31 for predicting no change", "least_change_taken_as_resolved": "0.65 eV"}, "hole barrier": {"bar": "missed, with an error in a change of substrate of 0.80 eV, against a bar of 0.40 and 1.71 for predicting no change", "least_change_taken_as_resolved": "0.8 eV"}}, "failed": {"a barrier's change between two metals on one substrate": "an error of 0.44 eV, against a bar of 0.40 and 0.38 for predicting no change", "work of separation": "an error in a change of 1.04 J/m², against a bar of 0.45 and 0.54 for predicting no change"}}, "warnings": ["Nothing tests how far the two crystals would react in time, or whether this interface could be grown. Other faces, endings or oxygen contents can give very different values."], "caution": "Some of these results are doubtful; see the notes after them.", "substrate": {"formula": "BN", "space_group": "P6_3/mmc", "lattice_lengths_A": [2.502, 2.502, 6.471], "face": "(0001)", "cells_in_the_ending": 1, "outer_planes_before_relaxing": "BN, BN at 3.2 Å", "on_the_relaxed_bare_face": "each element's outermost atom lies at a depth of 0.0 Å for B and 0.0 Å for N", "hse06_gap_eV": 5.52, "r2scan_rvv10_gap_without_spin_orbit_coupling_eV": 4.72, "spin_orbit_coupling_included": false, "bare_ionisation_energy_eV": 6.59, "bare_electron_affinity_eV": 1.07}, "film": {"formula": "Cu", "space_group": "Fm-3m", "lattice_lengths_A": [3.569, 3.569, 3.569], "face": "(111)", "cells_in_the_ending": 1, "outer_planes_before_relaxing": "Cu, Cu at 2.1 Å", "note": "The lattice lengths are the unstrained crystal's, and the bare levels the strained film's.", "bare_work_function_eV": 4.95}, "fit": "1 cell of Cu(111) on 1 of BN(0001), with [01-1] along [11-20], in 5.4 Å² and 18 atoms; the film is strained by −0.9% and −0.9% in the plane and +0.5% along its normal", "values": {"electron_barrier_eV": 2.63, "hole_barrier_eV": 2.89, "work_of_separation_J_per_m2": 0.51, "shortest_distance_across_A": 3.06, "interface_dipole_eV": 1.25}, "standard_errors": {}, "definitions": {"electron_barrier_eV": "The substrate's conduction edge less the Fermi level.", "hole_barrier_eV": "The Fermi level less the substrate's valence edge.", "work_of_separation_J_per_m2": "The energy to part the interface into two relaxed slabs, with the film still strained.", "shortest_distance_across_A": "The shortest distance between an atom of the substrate and one of the film.", "interface_dipole_eV": "How far joining raises the film's levels against the substrate's, from where a common vacuum level puts them."}, "search": ["the learned potential PET-MAD, with D3's dispersion, relaxed 32 placings, and has a work of separation of 0.60 J/m² for this one", "BN ends, before relaxing and in one cell of its face, in BN, BN at 3.2 Å"], "other_endings": [], "bonding": "shortest distance across 3.06 Å (Cu–N, the film's atom first); contacts within 1.17 times their covalent radii and 0.7 Å of both atoms' shortest: none", "structure": {"cell_A": [[2.502, 0.0, 0.0], [-1.251, 2.167, 0.0], [0.0, 0.0, 43.2]], "symbols": "B N B N B N B N B N B N Cu Cu Cu Cu Cu Cu", "substrate_atoms": 12, "positions_from_the_learned_potential_A": [[0.02, 1.44, 6.74], [1.27, 0.72, 6.74], [1.24, 0.71, 10.06], [-0.01, 1.44, 10.06], [0.0, 1.44, 13.43], [1.25, 0.72, 13.43], [1.25, 0.72, 16.66], [0.0, 1.44, 16.66], [0.01, 1.45, 20.01], [1.26, 0.73, 20.01], [1.27, 0.73, 23.3], [0.02, 1.45, 23.3], [1.28, 0.74, 36.46], [0.03, 0.02, 34.42], [0.03, 1.47, 32.38], [1.27, 0.75, 30.34], [0.02, 0.02, 28.29], [0.02, 1.47, 26.26]], "relaxed_positions_A": [[0.02, 1.44, 6.74], [1.27, 0.72, 6.74], [1.24, 0.71, 10.06], [-0.01, 1.44, 10.06], [0.0, 1.44, 13.43], [1.25, 0.72, 13.43], [1.25, 0.72, 16.66], [0.0, 1.44, 16.66], [0.01, 1.45, 19.98], [1.26, 0.73, 19.98], [1.27, 0.73, 23.24], [0.02, 1.45, 23.23], [1.31, 0.72, 36.52], [0.06, -0.0, 34.48], [0.05, 1.45, 32.43], [1.29, 0.74, 30.37], [0.0, 0.03, 28.32], [-0.0, 1.48, 26.28]], "largest_force_eV_per_A": 0.042}, "notes_on_the_results": {"known_limit": "Against measurements of liquid metals on crystals with a gap, this method's works of separation did worse than predicting no change. They are those of ideal, clean faces, and can be many times the measured ones, above all on diamond, SiC and nitrides. "}, "run_times": ["structure search with the learned potential PET-MAD and D3 (18 atoms): 93 s on 16 vCPUs (AMD EPYC).", "r²SCAN+rVV10 potentials and edges of a bulk crystal in our DFT code (4 atoms): 3 s on 16 vCPUs (AMD EPYC).", "HSE06 band edges of a bulk crystal in our DFT code (4 atoms): 4 s on 16 vCPUs (AMD EPYC).", "r²SCAN+rVV10 relaxation of a slab in our DFT code, 3 runs (6 to 18 atoms): 12 to 58 s each on 16 vCPUs (AMD EPYC, Intel Xeon).", "r²SCAN+rVV10 single point of a slab in our DFT code, 3 runs (6 to 18 atoms): 14 to 72 s each on 16 vCPUs (Intel Xeon)."]}